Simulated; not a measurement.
{"material": "R-3m PtCoO₂(01-12) on F-43m TiCoSb(110)", "family": "metals on semiconductors and insulators", "design": {"substrate": "TiCoSb", "film": "PtCoO2", "fit": 1}, "method": "One abrupt interface between two stoichiometric slabs in vacuum, at 0 K, with the film strained to the substrate. Indices are on the axes of each space group's standard setting. Each crystal was relaxed beforehand in r²SCAN+rVV10 in VASP. The learned potential PET-MAD ranked its faces and endings, and with D3 chose the arrangement, and but for magnetic metals and some other magnets set the film's thinning and inner displacements and each slab's far face, which DFT holds as they are. r²SCAN+rVV10 in our DFT code (PAW, 480 eV, dipole correction) relaxed up to 6 Å on each side of the interface, and the same atoms of each slab alone, for up to three pairs of endings. The values are those of the pair with the highest work of separation less the cost of its two cuts, which is the potential's less what the bare slabs gain in DFT. Band edges are those of the unstrained bulk crystals in HSE06, plus any spin–orbit shift from r²SCAN in VASP, lined up by the atoms' potentials in each slab's middle, and followed to the interface along any field there.", "check_against_measurements": {"summary": "The barriers were compared with published measurements on 249 pairs, whatever face was measured and with a pair's two barriers related by its measured gap, and were 0.45 eV off for electrons and 0.53 for holes (root mean square), with the largest misses on wide gaps. Their differences between two substrates under one metal beat predicting none, though for electrons only narrowly without the gaps of over 5 eV, but those between two metals on one substrate didn't: they were 0.44 eV off against 0.38, though 70% of those measured at 0.2 eV or more had the right sign. The works were compared with those of 62 pairs, mostly from liquid drops on ceramics or glass and then raised by 28% (the median by which the solid metals' calculated surface energies exceed their liquids' measured surface tensions), and were 0.76 J/m² too high on average, most of all on nitrides, SiC and diamond, and their differences were worse than predicting none (1.04 against 0.54 J/m²). The dipole is unchecked. Where two metals' barriers were calculated to differ by 0.65 eV or more, the measured difference was typically a third of that, so a ranking of metals is the calculation's, and may not hold in real contacts. The 25 electron barriers that were calculated at 0.6 eV or less, with 1.5 eV or more for holes, were 0.5 eV too low on average. About a fifth of the library was added after this comparison: most of its magnets, ordered alloys and semimetals, every crystal of over 24 atoms, and those with Pr, Nd or a noble gas. Eleven electron barriers with those metals, seven of them Cr's, were then 0.77 eV off, or 0.43 without Cr on BN, which was 2.2 eV too low. Three more were stopped unfinished.", "properties": {"electron barrier": {"bar": "missed, with an error in a change of substrate of 0.63 eV, against a bar of 0.40 and 1.31 for predicting no change", "least_change_taken_as_resolved": "0.65 eV"}, "hole barrier": {"bar": "missed, with an error in a change of substrate of 0.80 eV, against a bar of 0.40 and 1.71 for predicting no change", "least_change_taken_as_resolved": "0.8 eV"}}, "failed": {"a barrier's change between two metals on one substrate": "an error of 0.44 eV, against a bar of 0.40 and 0.38 for predicting no change", "work of separation": "an error in a change of 1.04 J/m², against a bar of 0.45 and 0.54 for predicting no change"}}, "warnings": ["Nothing tests how far the two crystals would react in time, or whether this interface could be grown. Other faces, endings or oxygen contents can give very different values."], "caution": "Some of these results are doubtful; see the notes after them.", "substrate": {"formula": "TiCoSb", "space_group": "F-43m", "lattice_lengths_A": [5.84, 5.84, 5.84], "face": "(110)", "cells_in_the_ending": 1, "outer_planes_before_relaxing": "TiCoSb, TiCoSb at 2.1 Å", "on_the_relaxed_bare_face": "each element's outermost atom lies at a depth of 0.0 Å for Sb, 0.4 Å for Ti and 0.4 Å for Co", "hse06_gap_eV": 1.4, "r2scan_rvv10_gap_without_spin_orbit_coupling_eV": 1.21, "spin_orbit_coupling_included": true, "bare_ionisation_energy_eV": 4.84, "bare_electron_affinity_eV": 3.44}, "film": {"formula": "PtCoO2", "space_group": "R-3m", "lattice_lengths_A": [2.815, 2.815, 17.819], "face": "(01-12)", "cells_in_the_ending": 1, "outer_planes_before_relaxing": "O, PtCo at 0.5 Å, O at 1.1 Å, O at 2.4 Å", "on_the_relaxed_bare_face": "each element's outermost atom lies at a depth of 0.0 Å for O, 0.5 Å for Co and 0.5 Å for Pt", "note": "The lattice lengths are the unstrained crystal's, and the bare levels the strained film's.", "bare_work_function_eV": 4.99}, "fit": "4 cells of PtCoO₂(01-12) on 3 of TiCoSb(110), with [2-1-10] along [001], in 72.3 Å² and 179 atoms; the film is strained by +3.7% and +0.6% in the plane and −1.4% along its normal", "values": {"electron_barrier_eV": 0.46, "hole_barrier_eV": 0.94, "work_of_separation_J_per_m2": 2.46, "shortest_distance_across_A": 1.89, "interface_dipole_eV": 1.09}, "standard_errors": {}, "definitions": {"electron_barrier_eV": "The substrate's conduction edge less the Fermi level.", "hole_barrier_eV": "The Fermi level less the substrate's valence edge.", "work_of_separation_J_per_m2": "The energy to part the interface into two relaxed slabs, with the film still strained.", "shortest_distance_across_A": "The shortest distance between an atom of the substrate and one of the film.", "interface_dipole_eV": "How far joining raises the film's levels against the substrate's, from where a common vacuum level puts them."}, "search": ["the learned potential PET-MAD, with D3's dispersion, relaxed 32 placings, and has a work of separation of 2.72 J/m² for this one", "TiCoSb ends, before relaxing and in one cell of its face, in TiCoSb, TiCoSb at 2.1 Å", "PtCoO₂ ends, before relaxing and in one cell of its face, in O, PtCo at 0.5 Å, O at 1.1 Å, O at 2.4 Å"], "other_endings": [], "bonding": "shortest distance across 1.89 Å (O–Co, the film's atom first); contacts within 1.17 times their covalent radii and 0.7 Å of both atoms' shortest: O–Co 2.8 per nm² at 1.89–2.15 Å, O–Ti 2.8 per nm² at 1.98–2.03 Å, Co–Ti 2.8 per nm² at 2.37–2.86 Å, Co–Co 2.8 per nm² at 2.48–2.84 Å, Co–Sb 2.8 per nm² at 2.51–2.84 Å, Pt–Ti 4.1 per nm² at 2.56–2.99 Å, Pt–Co 2.8 per nm² at 2.64 Å, Pt–Sb 5.5 per nm² at 2.78–3.19 Å", "structure": {"cell_A": [[0.0, 5.84, 0.0], [-12.387, 0.0, 0.0], [0.0, 0.0, 46.08]], "symbols": "Ti Co Sb Ti Co Sb Ti Co Sb Ti Co Sb Ti Co Sb Ti Co Sb Ti Co Sb Ti Co Sb Ti Co Sb Ti Co Sb Ti Co Sb Ti Co Sb Ti Co Sb Ti Co Sb Ti Co Sb Ti Co Sb Ti Co Sb Ti Co Sb Ti Co Sb Ti Co Sb Ti Co Sb Ti Co Sb Ti Co Sb Ti Co Sb Ti Co Sb Ti Co Sb Ti Co Sb Ti Co Sb Ti Co Sb Ti Co Sb Ti Co Sb Ti Co Sb Ti Co Sb O Co Pt O O Co Pt O O Co Pt O O Co Pt O O Co Pt O O Co Pt O O Co Pt O O Co Pt O O Co Pt O O Co Pt O O Co Pt O O Co Pt O O Co Pt O O Co Pt O O Co Pt O O Co Pt O O Co Pt O O Co Pt O O Co Pt O O Co Pt O", "substrate_atoms": 99, "positions_from_the_learned_potential_A": [[-8.26, 5.75, 7.01], [-6.2, 4.3, 7.04], [-8.26, 2.81, 6.7], [-6.19, 2.92, 8.86], [-8.26, 1.41, 8.92], [-6.2, 5.84, 8.97], [-8.26, 5.83, 11.0], [-6.2, 4.37, 11.01], [-8.26, 2.91, 10.96], [-6.19, 2.92, 13.04], [-8.26, 1.46, 13.04], [-6.19, 0.0, 13.04], [-8.26, 0.0, 15.1], [-6.19, 4.38, 15.1], [-8.26, 2.92, 15.1], [-6.19, 2.92, 17.17], [-8.26, 1.46, 17.17], [-6.19, 0.0, 17.17], [-8.26, 0.0, 19.23], [-6.19, 4.38, 19.23], [-8.26, 2.92, 19.23], [-6.19, 2.92, 21.3], [-8.26, 1.46, 21.3], [-6.19, 0.0, 21.3], [-8.27, 0.0, 23.37], [-6.21, 4.39, 23.35], [-8.3, 2.92, 23.33], [-6.2, 2.96, 25.21], [-8.29, 1.45, 25.4], [-6.19, 0.06, 25.43], [-8.41, 0.18, 27.6], [-6.15, 4.82, 27.61], [-7.98, 3.07, 27.27], [-4.13, 5.75, 7.01], [-2.07, 4.3, 7.04], [-4.13, 2.81, 6.7], [-2.06, 2.92, 8.86], [-4.13, 1.41, 8.92], [-2.07, 5.84, 8.97], [-4.13, 5.83, 11.0], [-2.07, 4.37, 11.01], [-4.13, 2.91, 10.96], [-2.06, 2.92, 13.04], [-4.13, 1.46, 13.04], [-2.06, 0.0, 13.04], [-4.13, 0.0, 15.1], [-2.06, 4.38, 15.1], [-4.13, 2.92, 15.1], [-2.06, 2.92, 17.17], [-4.13, 1.46, 17.17], [-2.06, 0.0, 17.17], [-4.13, 0.0, 19.23], [-2.06, 4.38, 19.23], [-4.13, 2.92, 19.23], [-2.06, 2.92, 21.3], [-4.13, 1.46, 21.3], [-2.06, 0.0, 21.3], [-4.13, 0.02, 23.34], [-2.04, 4.38, 23.34], [-4.1, 2.95, 23.3], [-2.05, 2.91, 25.42], [-4.11, 1.49, 25.32], [-2.04, 5.83, 25.37], [-3.92, 0.24, 27.47], [-2.15, 4.35, 27.42], [-4.36, 3.13, 27.17], [-0.0, 5.75, 7.01], [-10.33, 4.3, 7.04], [-0.0, 2.81, 6.7], [-10.32, 2.92, 8.86], [-0.0, 1.41, 8.92], [-10.32, 5.84, 8.97], [-12.39, 5.83, 11.0], [-10.32, 4.37, 11.01], [-0.0, 2.91, 10.96], [-10.32, 2.92, 13.04], [0.0, 1.46, 13.04], [-10.32, 0.0, 13.04], [0.0, 0.0, 15.1], [-10.32, 4.38, 15.1], [0.0, 2.92, 15.1], [-10.32, 2.92, 17.17], [0.0, 1.46, 17.17], [-10.32, 0.0, 17.17], [0.0, 0.0, 19.23], [-10.32, 4.38, 19.23], [0.0, 2.92, 19.23], [-10.32, 2.92, 21.3], [0.0, 1.46, 21.3], [-10.32, 0.0, 21.3], [-12.37, 5.82, 23.36], [-10.34, 4.38, 23.37], [-12.38, 2.9, 23.37], [-10.34, 2.86, 25.47], [-12.38, 1.42, 25.47], [-10.35, 5.78, 25.47], [-0.11, 5.7, 27.58], [-10.23, 4.3, 27.54], [-0.05, 2.79, 27.57], [-8.06, 4.07, 39.38], [-6.98, 2.61, 38.92], [-9.95, 4.07, 38.87], [-5.75, 4.07, 38.51], [-7.37, 2.61, 37.12], [-6.23, 4.07, 36.66], [-9.33, 2.61, 36.61], [-5.09, 2.61, 36.16], [-6.73, 4.07, 34.83], [-5.59, 2.61, 34.35], [-8.69, 4.07, 34.34], [-4.45, 4.07, 33.85], [-6.09, 2.61, 32.53], [-4.93, 4.05, 32.03], [-8.05, 2.61, 32.05], [-10.0, 2.61, 31.53], [-5.44, 4.0, 30.21], [-10.53, 2.63, 29.67], [-7.42, 4.08, 29.78], [-9.45, 4.11, 29.28], [-1.86, 4.07, 39.38], [-0.79, 2.61, 38.92], [-3.76, 4.07, 38.87], [-11.95, 4.07, 38.51], [-1.17, 2.61, 37.12], [-0.03, 4.07, 36.66], [-3.13, 2.61, 36.61], [-11.29, 2.61, 36.16], [-0.53, 4.07, 34.83], [-11.79, 2.61, 34.35], [-2.5, 4.07, 34.34], [-10.64, 4.07, 33.86], [-12.29, 2.62, 32.53], [-11.13, 4.08, 32.05], [-1.86, 2.6, 32.06], [-3.8, 2.59, 31.54], [-11.64, 4.08, 30.26], [-4.27, 2.56, 29.64], [-1.22, 4.12, 29.82], [-3.12, 4.11, 29.23], [-8.06, 1.15, 39.38], [-6.98, 5.53, 38.92], [-9.95, 1.15, 38.87], [-5.75, 1.15, 38.51], [-7.37, 5.53, 37.12], [-6.23, 1.15, 36.66], [-9.33, 5.53, 36.61], [-5.09, 5.53, 36.16], [-6.73, 1.15, 34.83], [-5.59, 5.53, 34.35], [-8.69, 1.15, 34.34], [-4.45, 1.15, 33.85], [-6.08, 5.52, 32.52], [-4.94, 1.15, 32.02], [-8.04, 5.54, 32.07], [-9.99, 5.55, 31.59], [-5.45, 1.14, 30.17], [-10.53, 5.53, 29.68], [-7.4, 1.16, 29.72], [-9.36, 1.09, 29.1], [-1.86, 1.15, 39.38], [-0.79, 5.53, 38.92], [-3.76, 1.15, 38.87], [-11.95, 1.15, 38.51], [-1.17, 5.53, 37.12], [-0.03, 1.15, 36.66], [-3.13, 5.53, 36.61], [-11.29, 5.53, 36.16], [-0.53, 1.15, 34.83], [-11.79, 5.53, 34.35], [-2.5, 1.15, 34.34], [-10.65, 1.16, 33.85], [-12.28, 5.54, 32.53], [-11.14, 1.16, 32.03], [-1.86, 5.56, 32.06], [-3.79, 5.53, 31.57], [-11.63, 1.16, 30.19], [-4.39, 5.47, 29.68], [-1.18, 1.13, 29.63], [-3.19, 1.05, 29.1]], "relaxed_positions_A": [[-8.26, 5.75, 7.01], [-6.2, 4.3, 7.04], [-8.26, 2.81, 6.7], [-6.19, 2.92, 8.86], [-8.26, 1.41, 8.92], [-6.2, 5.84, 8.97], [-8.26, 5.83, 11.0], [-6.2, 4.37, 11.01], [-8.26, 2.91, 10.96], [-6.19, 2.92, 13.04], [-8.26, 1.46, 13.04], [-6.19, 0.0, 13.04], [-8.26, 0.0, 15.1], [-6.19, 4.38, 15.1], [-8.26, 2.92, 15.1], [-6.19, 2.92, 17.17], [-8.26, 1.46, 17.17], [-6.19, 0.0, 17.17], [-8.26, 0.0, 19.23], [-6.19, 4.38, 19.23], [-8.26, 2.92, 19.23], [-6.19, 2.92, 21.3], [-8.26, 1.46, 21.3], [-6.19, 0.0, 21.3], [-8.27, 0.01, 23.38], [-6.21, 4.4, 23.36], [-8.3, 2.93, 23.34], [-6.19, 2.95, 25.23], [-8.29, 1.46, 25.42], [-6.19, 0.06, 25.46], [-8.39, 0.16, 27.63], [-6.19, 4.76, 27.62], [-7.97, 3.04, 27.3], [-4.13, 5.75, 7.01], [-2.07, 4.3, 7.04], [-4.13, 2.81, 6.7], [-2.06, 2.92, 8.86], [-4.13, 1.41, 8.92], [-2.07, 5.84, 8.97], [-4.13, 5.83, 11.0], [-2.07, 4.37, 11.01], [-4.13, 2.91, 10.96], [-2.06, 2.92, 13.04], [-4.13, 1.46, 13.04], [-2.06, 0.0, 13.04], [-4.13, 0.0, 15.1], [-2.06, 4.38, 15.1], [-4.13, 2.92, 15.1], [-2.06, 2.92, 17.17], [-4.13, 1.46, 17.17], [-2.06, 0.0, 17.17], [-4.13, 0.0, 19.23], [-2.06, 4.38, 19.23], [-4.13, 2.92, 19.23], [-2.06, 2.92, 21.3], [-4.13, 1.46, 21.3], [-2.06, 0.0, 21.3], [-4.13, 0.03, 23.35], [-2.03, 4.38, 23.35], [-4.09, 2.96, 23.31], [-2.05, 2.93, 25.44], [-4.1, 1.49, 25.33], [-2.03, 5.84, 25.38], [-3.92, 0.23, 27.48], [-2.11, 4.39, 27.41], [-4.33, 3.1, 27.21], [-0.0, 5.75, 7.01], [-10.33, 4.3, 7.04], [-0.0, 2.81, 6.7], [-10.32, 2.92, 8.86], [-0.0, 1.41, 8.92], [-10.32, 5.84, 8.97], [-12.39, 5.83, 11.0], [-10.32, 4.37, 11.01], [-0.0, 2.91, 10.96], [-10.32, 2.92, 13.04], [0.0, 1.46, 13.04], [-10.32, 0.0, 13.04], [0.0, 0.0, 15.1], [-10.32, 4.38, 15.1], [0.0, 2.92, 15.1], [-10.32, 2.92, 17.17], [0.0, 1.46, 17.17], [-10.32, 0.0, 17.17], [0.0, 0.0, 19.23], [-10.32, 4.38, 19.23], [0.0, 2.92, 19.23], [-10.32, 2.92, 21.3], [0.0, 1.46, 21.3], [-10.32, 0.0, 21.3], [-12.37, 5.83, 23.37], [-10.33, 4.39, 23.39], [-12.38, 2.9, 23.38], [-10.33, 2.87, 25.5], [-12.37, 1.43, 25.48], [-10.35, 5.78, 25.5], [-0.11, 5.7, 27.63], [-10.22, 4.27, 27.57], [-0.07, 2.78, 27.61], [-8.07, 4.06, 39.42], [-7.0, 2.6, 38.96], [-9.97, 4.06, 38.91], [-5.77, 4.06, 38.55], [-7.38, 2.6, 37.16], [-6.24, 4.06, 36.7], [-9.35, 2.6, 36.65], [-5.11, 2.6, 36.2], [-6.75, 4.06, 34.87], [-5.61, 2.6, 34.39], [-8.71, 4.06, 34.38], [-4.46, 4.06, 33.9], [-6.11, 2.6, 32.57], [-4.95, 4.04, 32.08], [-8.07, 2.6, 32.1], [-10.0, 2.59, 31.56], [-5.46, 4.0, 30.26], [-10.54, 2.61, 29.7], [-7.44, 4.06, 29.83], [-9.45, 4.09, 29.29], [-1.88, 4.06, 39.42], [-0.81, 2.6, 38.96], [-3.77, 4.06, 38.91], [-11.97, 4.06, 38.55], [-1.19, 2.6, 37.16], [-0.05, 4.06, 36.7], [-3.15, 2.6, 36.65], [-11.3, 2.6, 36.2], [-0.55, 4.06, 34.87], [-11.8, 2.6, 34.39], [-2.51, 4.06, 34.38], [-10.65, 4.06, 33.9], [-12.3, 2.6, 32.57], [-11.14, 4.06, 32.08], [-1.87, 2.59, 32.11], [-3.81, 2.58, 31.59], [-11.65, 4.06, 30.3], [-4.28, 2.56, 29.67], [-1.24, 4.09, 29.89], [-3.13, 4.11, 29.28], [-8.07, 1.14, 39.42], [-7.0, 5.52, 38.96], [-9.97, 1.14, 38.91], [-5.77, 1.14, 38.55], [-7.38, 5.52, 37.16], [-6.24, 1.14, 36.7], [-9.35, 5.52, 36.65], [-5.11, 5.52, 36.2], [-6.75, 1.14, 34.87], [-5.61, 5.52, 34.39], [-8.71, 1.14, 34.38], [-4.46, 1.14, 33.89], [-6.1, 5.51, 32.57], [-4.96, 1.13, 32.06], [-8.06, 5.53, 32.11], [-10.01, 5.53, 31.6], [-5.46, 1.14, 30.23], [-10.54, 5.5, 29.7], [-7.41, 1.13, 29.79], [-9.37, 1.07, 29.16], [-1.88, 1.14, 39.42], [-0.81, 5.52, 38.96], [-3.77, 1.14, 38.91], [-11.97, 1.14, 38.55], [-1.19, 5.52, 37.16], [-0.05, 1.14, 36.7], [-3.15, 5.52, 36.65], [-11.3, 5.52, 36.2], [-0.55, 1.14, 34.87], [-11.8, 5.52, 34.39], [-2.51, 1.14, 34.38], [-10.66, 1.14, 33.89], [-12.29, 5.53, 32.57], [-11.15, 1.14, 32.06], [-1.87, 5.54, 32.1], [-3.81, 5.52, 31.61], [-11.65, 1.13, 30.23], [-4.41, 5.46, 29.72], [-1.21, 1.09, 29.7], [-3.2, 1.02, 29.15]], "largest_force_eV_per_A": 0.035}, "notes_on_the_results": {"known_limit": "Against measurements of liquid metals on crystals with a gap, this method's works of separation did worse than predicting no change. They are those of ideal, clean faces, and can be many times the measured ones, above all on diamond, SiC and nitrides. Our DFT code often warns that a k-mesh, which is shifted off Γ, lacks the crystal's symmetry. For 107 bulk crystals with that warning, the HSE06 gaps were within 0.1 eV of VASP's. Its effect on the slabs is untested. ", "warnings": ["The slab of TiCoSb carries a field, by which its levels are put 0.19 eV lower at the interface than in its middle. The values are less sure for that.", "Alone, the slab of TiCoSb has states deep in its gap, as a face that isn't fully reconstructed does. Its bare levels, the dipole and the work may therefore be far from a real surface's, and so may the line-up where the crystals hardly bond."]}, "run_times": ["structure search with the learned potential PET-MAD and D3 (179 atoms): 355 s on 16 vCPUs (AMD EPYC).", "r²SCAN+rVV10 potentials and edges of a bulk crystal in our DFT code (3 atoms): 10 s on 16 vCPUs (Intel Xeon).", "HSE06 band edges of a bulk crystal in our DFT code (3 atoms): 9 s on 16 vCPUs (AMD EPYC).", "r²SCAN+rVV10 relaxation of a slab in our DFT code, 3 runs (80 to 179 atoms): 97 to 1,124 s each on 16 vCPUs (AMD EPYC, Intel Xeon).", "r²SCAN+rVV10 single point of a slab in our DFT code (179 atoms): 464 s on 60 vCPUs (Intel Xeon).", "r²SCAN+rVV10 single point of a slab in our DFT code, 2 runs (80 to 99 atoms): 65 to 240 s each on 16 vCPUs (AMD EPYC)."]}